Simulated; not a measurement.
{"formula": "FrFeTe2", "space_group": "Immm", "property": "magnetic ground state among collinear orders", "method": {"name": "r²SCAN+rVV10", "program": "dft", "known_error": "On insulators without a U in our tests, it told rightly whether a magnet has a net moment or is an antiferromagnet in 124 of 135, missed measured ordered moments by 0.4 μB on average, and gave an order to 9 of 22 that really have none."}, "notes": ["The moments are spins alone, and a site's is that within a sphere whose radius is about 0.4 of its atom's shortest bond.", "The values with spin–orbit coupling rest on a further run, with no atom moved and the spins started along c. All the others leave it out.", "Nearly all the compounds of Fr from which the hull is built are copies of like elements' compounds, so a missing competing phase is likelier than usual.", "r²SCAN's large moments can open a gap in a chalcogenide or pnictide of Fe, Co or Ni that is really a metal, as FeSe is, though a real gap may also be over twice as wide."], "caution": "Some of these results are doubtful; see the notes after them.", "values": {"magnetic_order": "antiferromagnetic", "kind_of_order_is_decided_in_this_method": true, "net_moment_μB_per_formula_unit": 0.0, "site_moments_μB": {"Fe": [3.35, -3.35]}, "with_spin_orbit": {"sizes_of_spin_moments_μB": {"Fe": 3.34}}, "without_it_on_the_same_k_points": {"sizes_of_spin_moments_μB": {"Fe": 3.35}}, "list_of_orders": [{"order": "the ground state's order (spins opposed in all of the Fe–Fe pairs at 3.03 Å and all at 7.42 Å)", "energy_meV_per_magnetic_atom": -398}, {"order": "spins opposed in all of the Fe–Fe pairs at 3.03 Å and 3/4 at 7.42 Å", "energy_meV_per_magnetic_atom": -398}, {"order": "spins opposed in all of the Fe–Fe pairs at 3.03 Å and half at 7.42 Å", "energy_meV_per_magnetic_atom": -397}, {"order": "spins opposed in all of the Fe–Fe pairs at 3.03 Å and 1/4 at 7.42 Å", "energy_meV_per_magnetic_atom": -392}, {"order": "parallel spins", "energy_meV_per_magnetic_atom": 0}]}, "structure": {"cell": {"a": 6.121, "b": 7.926, "c": 12.669}, "sites": [["Fr", "4i", 0, 0, 0.3331], ["Fe", "4e", 0.2486, 0, 0], ["Te", "4g", 0, 0.2587, 0], ["Te", "4j", 0.5, 0, 0.1615]], "relaxed_in": "r²SCAN+rVV10", "starting_structure": "a guess, made by putting other elements into another crystal's structure, with its cell estimated from like compounds, by learned potentials and a fit to DFT's volumes"}, "ground_state": {"method": "r²SCAN+rVV10", "program": "dft", "energy_above_hull_meV_per_atom": 0}, "notes_on_the_results": {"notes": ["By their coarse meshes of k-points, the list's energies can be several meV off.", "Spins are opposed in all of the Fe–Fe pairs at 3.04 Å and in all at 3.08 Å. The spins form alternating (101) layers, 2.8 Å apart.", "This is the lowest state found from 12 collinear starts. The list's distances and energies, per Fe, are from rougher runs with fewer k-points, on the structure to which parallel spins first relaxed. With the two compared states relaxed and with the full k-points, this state lies 402 meV per Fe below parallel spins. The list leaves out further states, from −387 up. In the list, the state at 0 is a metal.", "Parallel spins stay a metal, where this order has a gap. They may have missed a filling of the orbitals that would give them one too, so the difference between the two may not be a coupling of the spins.", "Parallel spins gain 9.5 meV per Fe when they are relaxed from the opposed order's symmetrised structure, with the net moment held at 8 μB in the primitive cell, instead of the 6.0 that they had reached freely. That shifts atoms by up to 0.16 Å, and the gain includes any tilts or other moves that come with it. The comparison of the orders is with that state."]}}